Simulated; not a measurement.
{"material": "P-1 In₄Sn₃O₁₂(001) on I4₁22 CdAs₂(100)", "family": "junctions of semiconductors and insulators", "design": {"substrate": "CdAs2", "film": "In4Sn3O12", "fit": 1}, "method": "One abrupt interface between two stoichiometric slabs in vacuum, at 0 K, with the film strained to the substrate. Indices are on the axes of each space group's standard setting. Each crystal was relaxed beforehand in r²SCAN+rVV10 in VASP. The learned potential PET-MAD ranked its faces and endings, and with D3 chose the arrangement, and but for magnetic metals and some other magnets set the film's thinning and inner displacements and each slab's far face, which DFT holds as they are. r²SCAN+rVV10 in our DFT code (PAW, 480 eV, dipole correction) relaxed up to 6 Å on each side of the interface, and the same atoms of each slab alone, for up to three pairs of endings. The values are those of the pair with the highest work of separation less the cost of its two cuts, which is the potential's less what the bare slabs gain in DFT. Band edges are those of the unstrained bulk crystals in HSE06, plus any spin–orbit shift from r²SCAN in VASP, lined up by the atoms' potentials in each slab's middle, and followed to the interface along any field there.", "check_against_measurements": {"summary": "The valence offsets were compared with published measurements on 103 pairs, whatever face was measured, and the conduction offsets on 40, many of them derived from measured gaps. They were 0.91 and 0.93 eV off (root mean square). Half of the valence offsets were within 0.38 eV, but 19 missed by over 1 eV, and the worst by 3.9 eV. Sorted afterwards, those with a face that is said to be made neutral by a partly filled plane, or with a warning of a field, did no better than predicting no change, and those with a gap of over 6 eV were about 1.2 eV off. The work and the dipole are unchecked. About a fifth of the library was added after this comparison: most of its magnets, ordered alloys and semimetals, every crystal of over 24 atoms, and those with Pr, Nd or a noble gas.", "properties": {"valence offset": {"bar": "missed, with a mean error in a change of 0.92 eV, against a bar of 0.35 and 1.76 for predicting no change", "least_change_taken_as_resolved": "0.95 eV"}, "conduction offset": {"bar": "missed, with a mean error in a change of 0.70 eV, against a bar of 0.35 and 1.42 for predicting no change", "least_change_taken_as_resolved": "0.95 eV"}}}, "known_limit": "Our DFT code often warns that a k-mesh, which is shifted off Γ, lacks the crystal's symmetry. For 107 bulk crystals with that warning, the HSE06 gaps were within 0.1 eV of VASP's. Its effect on the slabs is untested.", "warnings": ["Only those faces of In₄Sn₃O₁₂ that have small cells were tried, so it may have one of lower energy.", "In₄Sn₃O₁₂ is an ordered cell, which stands for a crystal whose mixed atoms are usually disordered.", "Nothing tests how far the two crystals would react in time, or whether this interface could be grown. Other faces, endings or oxygen contents can give very different values."], "caution": "Some of these results are doubtful; see the notes after them.", "substrate": {"formula": "CdAs2", "space_group": "I4_122", "lattice_lengths_A": [7.997, 7.997, 4.701], "face": "(100)", "cells_in_the_ending": 1, "outer_planes_before_relaxing": "Cd, As at 0.5 Å, As₂ at 2.0 Å (the cut goes through a plane of Cd₂, and leaves it partly filled, with Cd)", "on_the_relaxed_bare_face": "each element's outermost atom lies at a depth of 0.0 Å for Cd and 0.1 Å for As", "hse06_gap_eV": 0.91, "r2scan_rvv10_gap_without_spin_orbit_coupling_eV": 0.6, "spin_orbit_coupling_included": true, "bare_ionisation_energy_eV": 4.5, "bare_electron_affinity_eV": 3.59}, "film": {"formula": "In4Sn3O12", "space_group": "P-1", "lattice_lengths_A": [6.178, 6.266, 12.492], "face": "(001)", "cells_in_the_ending": 1, "outer_planes_before_relaxing": "InO, O at 0.5 Å, SnO at 1.3 Å, InO₂ at 1.9 Å (the cut goes through a plane of InO₂, and leaves it partly filled, with InO)", "on_the_relaxed_bare_face": "each element's outermost atom lies at a depth of 0.0 Å for O, 0.6 Å for In and 1.5 Å for Sn", "note": "The lattice lengths are the unstrained crystal's, and the bare levels the strained film's.", "hse06_gap_eV": 2.78, "r2scan_rvv10_gap_without_spin_orbit_coupling_eV": 1.78, "spin_orbit_coupling_included": true, "bare_ionisation_energy_eV": 8.5, "bare_electron_affinity_eV": 5.72}, "fit": "2 cells of In₄Sn₃O₁₂(001) on 2 of CdAs₂(100), with [110] along [010], in 75.2 Å² and 224 atoms; the film is strained by −0.1% and −1.5% in the plane and +1.0% along its normal", "values": {"valence_offset_eV": -2.89, "conduction_offset_eV": -1.02, "work_of_separation_J_per_m2": 1.03, "shortest_distance_across_A": 1.89, "interface_dipole_eV": 1.11, "alignment": "a broken gap (type III), with the lower conduction edge in In₄Sn₃O₁₂ and the higher valence edge in CdAs₂"}, "standard_errors": {"work_of_separation_J_per_m2": 0.06, "valence_offset_eV": 0.24, "conduction_offset_eV": 0.24, "interface_dipole_eV": 0.31, "shortest_distance_across_A": 0.16}, "definitions": {"valence_offset_eV": "The film's valence edge less the substrate's.", "conduction_offset_eV": "The film's conduction edge less the substrate's.", "work_of_separation_J_per_m2": "The energy to part the interface into two relaxed slabs, with the film still strained.", "shortest_distance_across_A": "The shortest distance between an atom of the substrate and one of the film.", "interface_dipole_eV": "How far joining raises the film's levels against the substrate's, from where a common vacuum level puts them.", "standard_errors": "Rough allowances for tied endings, a field in a slab, charge in r²SCAN's bands or a semimetal's gap on the k-mesh. They aren't statistical, and leave out the method's own error."}, "search": ["the learned potential PET-MAD, with D3's dispersion, relaxed 96 placings of 3 pairs of endings, and has a work of separation of 1.20 J/m² for this one", "CdAs₂ ends, before relaxing and in one cell of its face, in Cd, As at 0.5 Å, As₂ at 2.0 Å (the cut goes through a plane of Cd₂, and leaves it partly filled, with Cd)", "In₄Sn₃O₁₂ ends, before relaxing and in one cell of its face, in InO, O at 0.5 Å, SnO at 1.3 Å, InO₂ at 1.9 Å (the cut goes through a plane of InO₂, and leaves it partly filled, with InO)"], "other_endings": ["in the same DFT with In₄Sn₃O₁₂ ending in SnO₂, InO at 0.6 Å, O at 1.4 Å, InO at 1.9 Å, which ranks 0.02 J/m² behind: valence offset −3.10 eV, conduction offset −1.23 eV, dipole +0.65 eV and work of separation 0.92 J/m², with a bare ionisation energy of 8.25 eV for In₄Sn₃O₁₂ and O–Cd nearest across (its joined cell's furthest atom, of Cd, moved 0.96 Å; less sure, for charge in r²SCAN's own bands)", "in the same DFT with In₄Sn₃O₁₂ ending in InO₂, SnO at 0.7 Å, O at 1.5 Å, InO at 1.9 Å, which ranks 0.11 J/m² behind: valence offset −3.15 eV, conduction offset −1.28 eV, dipole +0.64 eV and work of separation 0.97 J/m², with a bare ionisation energy of 8.29 eV for In₄Sn₃O₁₂ and O–Cd nearest across (its joined cell's furthest atom, of Cd, moved 1.20 Å; less sure, for charge in r²SCAN's own bands and a rearranged joined cell)", "another pair of endings ties with the first, in this ranking or in the potential's alone, so its values could have come first"], "bonding": "shortest distance across 1.89 Å (O–As, the film's atom first); contacts within 1.17 times their covalent radii and 0.7 Å of both atoms' shortest: O–As 1.3 per nm² at 1.89 Å, O–Cd 5.3 per nm² at 2.23–2.44 Å, In–As 1.3 per nm² at 2.61 Å, In–Cd 1.3 per nm² at 2.87 Å", "structure": {"cell_A": [[0.0, 7.997, 0.0], [-9.402, 0.0, 0.0], [0.0, 0.0, 64.0]], "symbols": "Cd As As As As Cd Cd As As As As Cd Cd As As As As Cd Cd As As As As Cd Cd As As As As Cd Cd As As As As Cd Cd As As As As Cd Cd As As As As Cd Cd As As As As Cd Cd As As As As Cd Cd As As As As Cd Cd As As As As Cd O Sn O O In O In O Sn O O O O Sn O In O In O O Sn O O In O O Sn In O O O O In Sn O O In O O Sn O O In O In O Sn O O O O Sn O In O In O O Sn O O In O O Sn In O O O O In Sn O O In O O Sn O O In O In O Sn O O O O Sn O In O In O O Sn O O In O O Sn In O O O O In Sn O O In O O Sn O O In O In O Sn O O O O Sn O In O In O O Sn O O In O O Sn In O O O O In Sn O O In O", "substrate_atoms": 72, "positions_from_the_learned_potential_A": [[-9.32, 0.51, 7.62], [-2.71, 2.21, 7.71], [-4.11, 3.61, 9.14], [-1.85, 0.55, 9.32], [-0.54, 2.1, 10.71], [-2.4, 4.06, 11.13], [-3.61, 0.09, 11.4], [-0.59, 5.99, 11.76], [-1.76, 7.51, 13.25], [-4.11, 4.48, 13.25], [-2.94, 6.0, 14.77], [-0.0, 0.0, 15.25], [-1.18, 4.0, 15.25], [-2.94, 2.0, 15.74], [-4.11, 3.51, 17.25], [-1.76, 0.48, 17.25], [-0.59, 2.0, 18.77], [-2.35, 4.0, 19.25], [-3.53, 0.0, 19.25], [-0.59, 6.0, 19.74], [-1.76, 7.51, 21.25], [-4.11, 4.48, 21.25], [-2.94, 6.0, 22.77], [-0.0, 0.0, 23.25], [-1.18, 4.0, 23.25], [-2.94, 2.0, 23.73], [-4.11, 3.51, 25.25], [-1.76, 0.48, 25.25], [-0.57, 1.99, 26.74], [-2.32, 3.96, 27.3], [-3.49, 0.03, 27.32], [-0.64, 5.98, 27.9], [-1.77, 7.65, 29.28], [-4.12, 4.48, 29.23], [-3.4, 6.45, 30.61], [-0.72, 3.72, 31.46], [-4.62, 0.51, 7.62], [-7.41, 2.21, 7.71], [-8.81, 3.61, 9.14], [-6.55, 0.55, 9.32], [-5.24, 2.1, 10.71], [-7.1, 4.06, 11.13], [-8.31, 0.09, 11.4], [-5.29, 5.99, 11.76], [-6.46, 7.51, 13.25], [-8.81, 4.48, 13.25], [-7.64, 6.0, 14.77], [-4.7, 0.0, 15.25], [-5.88, 4.0, 15.25], [-7.64, 2.0, 15.74], [-8.81, 3.51, 17.25], [-6.46, 0.48, 17.25], [-5.29, 2.0, 18.77], [-7.05, 4.0, 19.25], [-8.23, 0.0, 19.25], [-5.29, 6.0, 19.74], [-6.46, 7.51, 21.25], [-8.81, 4.48, 21.25], [-7.64, 6.0, 22.77], [-4.7, 0.0, 23.25], [-5.88, 4.0, 23.25], [-7.64, 2.0, 23.73], [-8.81, 3.51, 25.25], [-6.46, 0.48, 25.25], [-5.29, 2.0, 26.74], [-7.08, 4.02, 27.26], [-8.26, 7.92, 27.29], [-5.29, 5.98, 27.65], [-6.36, 7.64, 29.12], [-8.69, 4.6, 29.42], [-7.18, 6.03, 30.69], [-5.96, 2.89, 30.49], [-5.38, 0.07, 56.38], [-9.0, 5.46, 55.63], [-8.24, 7.26, 55.47], [-7.13, 4.74, 55.59], [-5.85, 6.41, 55.17], [-3.81, 5.96, 54.81], [-7.08, 3.25, 54.01], [-0.64, 5.98, 53.98], [-3.74, 4.25, 53.61], [-6.49, 7.45, 53.43], [-5.68, 4.74, 53.34], [-8.25, 4.33, 52.49], [-7.41, 1.67, 52.37], [-0.78, 4.87, 52.24], [-8.58, 7.07, 51.84], [-6.81, 5.81, 51.8], [-5.41, 7.14, 50.98], [-7.95, 2.82, 50.68], [-6.38, 4.27, 50.42], [-0.92, 5.66, 50.33], [-4.62, 3.39, 49.89], [-3.51, 5.05, 49.51], [-7.61, 6.41, 49.25], [-6.06, 7.95, 49.07], [-8.57, 3.67, 48.74], [-5.42, 3.73, 48.0], [-7.18, 4.88, 47.92], [-3.81, 5.76, 47.45], [-5.81, 6.34, 47.25], [-1.83, 4.91, 47.27], [-7.45, 3.38, 46.35], [-8.17, 5.95, 46.37], [-0.77, 6.53, 46.17], [-6.8, 7.41, 45.7], [-3.86, 4.56, 45.63], [-0.7, 4.62, 44.88], [-7.92, 4.34, 44.55], [-6.36, 5.87, 44.38], [-5.77, 3.24, 44.11], [-4.65, 4.9, 43.73], [-8.35, 2.63, 43.29], [-7.6, 0.02, 43.2], [-1.32, 5.47, 42.94], [-8.55, 5.14, 42.63], [-7.16, 6.47, 41.84], [-5.38, 5.22, 41.8], [-8.51, 3.4, 41.34], [-6.56, 2.62, 41.24], [-5.74, 7.97, 41.18], [-8.29, 7.48, 40.24], [-7.47, 4.84, 40.18], [-5.51, 4.06, 40.08], [-3.95, 6.23, 39.63], [-6.87, 0.98, 39.57], [-0.77, 6.32, 38.78], [-8.0, 5.99, 38.47], [-6.43, 7.43, 38.22], [-5.67, 4.83, 38.13], [-4.67, 6.55, 37.73], [-8.23, 4.22, 37.27], [-2.96, 5.6, 36.97], [-6.14, 3.14, 36.88], [-8.65, 6.78, 36.47], [-5.52, 6.82, 35.86], [-7.21, 0.01, 35.76], [-8.59, 4.92, 35.17], [-1.17, 5.45, 34.85], [-6.63, 4.07, 35.0], [-7.41, 6.54, 33.99], [-3.52, 4.95, 34.11], [-5.44, 5.75, 33.99], [-6.95, 2.58, 33.55], [-8.84, 3.5, 33.34], [-5.49, 3.71, 32.58], [-8.23, 7.74, 32.37], [-2.23, 5.69, 31.79], [-0.68, 4.07, 56.38], [-4.3, 1.46, 55.63], [-3.54, 3.26, 55.47], [-2.43, 0.74, 55.59], [-1.15, 2.42, 55.17], [-8.51, 1.96, 54.81], [-2.38, 7.25, 54.01], [-5.34, 1.98, 53.98], [-8.44, 0.25, 53.61], [-1.79, 3.45, 53.43], [-0.98, 0.74, 53.34], [-3.55, 0.33, 52.49], [-2.7, 5.67, 52.37], [-5.48, 0.87, 52.24], [-3.88, 3.08, 51.84], [-2.11, 1.81, 51.8], [-0.71, 3.14, 50.98], [-3.25, 6.82, 50.68], [-1.68, 0.27, 50.42], [-5.62, 1.66, 50.33], [-9.32, 7.38, 49.89], [-8.21, 1.05, 49.51], [-2.91, 2.41, 49.25], [-1.36, 3.95, 49.07], [-3.87, 7.67, 48.74], [-0.71, 7.73, 48.0], [-2.48, 0.88, 47.92], [-8.51, 1.76, 47.45], [-1.11, 2.34, 47.25], [-6.53, 0.91, 47.27], [-2.75, 7.38, 46.35], [-3.47, 1.95, 46.37], [-5.47, 2.53, 46.17], [-2.1, 3.41, 45.7], [-8.56, 0.56, 45.63], [-5.4, 0.62, 44.88], [-3.22, 0.34, 44.55], [-1.66, 1.87, 44.38], [-1.07, 7.24, 44.11], [-9.35, 0.9, 43.73], [-3.65, 6.62, 43.29], [-2.9, 4.02, 43.2], [-6.02, 1.47, 42.94], [-3.85, 1.14, 42.63], [-2.45, 2.48, 41.84], [-0.68, 1.22, 41.8], [-3.81, 7.39, 41.34], [-1.85, 6.62, 41.24], [-1.04, 3.97, 41.18], [-3.59, 3.49, 40.24], [-2.77, 0.84, 40.18], [-0.81, 0.06, 40.08], [-8.65, 2.23, 39.63], [-2.17, 4.98, 39.57], [-5.47, 2.32, 38.78], [-3.3, 1.99, 38.47], [-1.72, 3.43, 38.22], [-0.97, 0.83, 38.13], [-9.36, 2.57, 37.73], [-3.58, 0.22, 37.3], [-7.68, 1.58, 37.02], [-1.42, 7.13, 36.92], [-3.96, 2.83, 36.53], [-0.75, 2.96, 35.84], [-2.54, 4.03, 35.71], [-3.9, 0.89, 35.25], [-5.88, 1.47, 34.99], [-1.87, 0.09, 35.15], [-2.77, 2.45, 34.19], [-8.23, 1.02, 34.25], [-0.79, 1.7, 34.12], [-2.21, 6.71, 33.59], [-4.06, 7.5, 33.55], [-0.89, 0.04, 32.69], [-3.36, 3.44, 32.4], [-7.13, 1.56, 31.79]], "relaxed_positions_A": [[-9.32, 0.51, 7.62], [-2.71, 2.21, 7.71], [-4.11, 3.61, 9.14], [-1.85, 0.55, 9.32], [-0.54, 2.1, 10.71], [-2.4, 4.06, 11.13], [-3.61, 0.09, 11.4], [-0.59, 5.99, 11.76], [-1.76, 7.51, 13.25], [-4.11, 4.48, 13.25], [-2.94, 6.0, 14.77], [0.0, 0.0, 15.25], [-1.18, 4.0, 15.25], [-2.94, 2.0, 15.74], [-4.11, 3.51, 17.25], [-1.76, 0.48, 17.25], [-0.59, 2.0, 18.77], [-2.35, 4.0, 19.25], [-3.53, 0.0, 19.25], [-0.59, 6.0, 19.74], [-1.76, 7.51, 21.25], [-4.11, 4.48, 21.25], [-2.94, 6.0, 22.77], [0.0, 0.0, 23.25], [-1.18, 4.0, 23.25], [-2.94, 2.0, 23.73], [-4.11, 3.51, 25.25], [-1.76, 0.48, 25.25], [-0.56, 1.97, 26.76], [-2.3, 3.95, 27.25], [-3.44, 0.03, 27.32], [-0.62, 5.98, 27.85], [-1.72, 7.59, 29.3], [-4.09, 4.45, 29.21], [-3.42, 6.43, 30.58], [-0.71, 3.8, 31.42], [-4.62, 0.51, 7.62], [-7.41, 2.21, 7.71], [-8.81, 3.61, 9.14], [-6.55, 0.55, 9.32], [-5.24, 2.1, 10.71], [-7.1, 4.06, 11.13], [-8.31, 0.09, 11.4], [-5.29, 5.99, 11.76], [-6.46, 7.51, 13.25], [-8.81, 4.48, 13.25], [-7.64, 6.0, 14.77], [-4.7, 0.0, 15.25], [-5.88, 4.0, 15.25], [-7.64, 2.0, 15.74], [-8.81, 3.51, 17.25], [-6.46, 0.48, 17.25], [-5.29, 2.0, 18.77], [-7.05, 4.0, 19.25], [-8.23, 0.0, 19.25], [-5.29, 6.0, 19.74], [-6.46, 7.51, 21.25], [-8.81, 4.48, 21.25], [-7.64, 6.0, 22.77], [-4.7, 0.0, 23.25], [-5.88, 4.0, 23.25], [-7.64, 2.0, 23.73], [-8.81, 3.51, 25.25], [-6.46, 0.48, 25.25], [-5.28, 1.99, 26.76], [-7.03, 4.06, 27.16], [-8.21, 7.95, 27.31], [-5.27, 6.0, 27.65], [-6.32, 7.67, 29.16], [-8.64, 4.58, 29.4], [-7.19, 6.05, 30.7], [-6.1, 3.04, 30.44], [-5.42, 0.06, 56.37], [-9.04, 5.45, 55.62], [-8.27, 7.25, 55.46], [-7.17, 4.73, 55.58], [-5.89, 6.4, 55.17], [-3.85, 5.95, 54.8], [-7.12, 3.24, 54.0], [-0.68, 5.97, 53.97], [-3.78, 4.24, 53.6], [-6.53, 7.44, 53.42], [-5.72, 4.73, 53.33], [-8.29, 4.32, 52.48], [-7.44, 1.66, 52.36], [-0.82, 4.86, 52.23], [-8.62, 7.06, 51.83], [-6.85, 5.8, 51.79], [-5.45, 7.13, 50.97], [-7.99, 2.81, 50.67], [-6.41, 4.26, 50.41], [-0.96, 5.65, 50.33], [-4.66, 3.38, 49.88], [-3.55, 5.04, 49.5], [-7.65, 6.4, 49.24], [-6.1, 7.94, 49.06], [-8.61, 3.66, 48.73], [-5.45, 3.72, 47.99], [-7.21, 4.87, 47.91], [-3.84, 5.75, 47.44], [-5.84, 6.33, 47.24], [-1.87, 4.9, 47.26], [-7.48, 3.37, 46.35], [-8.21, 5.94, 46.36], [-0.8, 6.52, 46.16], [-6.84, 7.4, 45.69], [-3.9, 4.55, 45.62], [-0.74, 4.61, 44.87], [-7.96, 4.32, 44.54], [-6.4, 5.86, 44.37], [-5.81, 3.23, 44.1], [-4.69, 4.89, 43.72], [-8.39, 2.62, 43.28], [-7.64, 0.01, 43.19], [-1.36, 5.46, 42.94], [-8.59, 5.13, 42.63], [-7.19, 6.46, 41.83], [-5.42, 5.21, 41.79], [-8.55, 3.39, 41.34], [-6.59, 2.61, 41.23], [-5.77, 7.96, 41.17], [-8.32, 7.47, 40.23], [-7.51, 4.83, 40.17], [-5.55, 4.05, 40.07], [-3.99, 6.22, 39.62], [-6.91, 0.97, 39.56], [-0.81, 6.31, 38.77], [-8.04, 5.98, 38.47], [-6.46, 7.42, 38.21], [-5.71, 4.82, 38.12], [-4.71, 6.54, 37.69], [-8.29, 4.22, 37.28], [-2.99, 5.58, 37.02], [-6.17, 3.13, 36.85], [-8.67, 6.79, 36.48], [-5.56, 6.84, 35.84], [-7.26, 0.02, 35.7], [-8.62, 4.95, 35.14], [-1.21, 5.49, 34.91], [-6.67, 4.09, 35.02], [-7.46, 6.58, 34.0], [-3.57, 4.98, 34.17], [-5.5, 5.76, 33.95], [-6.99, 2.63, 33.54], [-8.87, 3.55, 33.37], [-5.53, 3.79, 32.61], [-8.27, 7.79, 32.31], [-2.28, 5.61, 31.85], [-0.71, 4.06, 56.37], [-4.34, 1.45, 55.62], [-3.57, 3.25, 55.46], [-2.47, 0.73, 55.58], [-1.19, 2.41, 55.17], [-8.55, 1.95, 54.8], [-2.42, 7.24, 54.0], [-5.38, 1.97, 53.97], [-8.48, 0.24, 53.6], [-1.82, 3.44, 53.42], [-1.02, 0.73, 53.33], [-3.59, 0.32, 52.48], [-2.74, 5.66, 52.36], [-5.52, 0.86, 52.23], [-3.92, 3.07, 51.83], [-2.15, 1.8, 51.79], [-0.75, 3.13, 50.97], [-3.29, 6.81, 50.67], [-1.71, 0.26, 50.41], [-5.66, 1.65, 50.33], [-9.36, 7.37, 49.88], [-8.25, 1.04, 49.5], [-2.95, 2.4, 49.24], [-1.4, 3.94, 49.06], [-3.91, 7.66, 48.73], [-0.75, 7.72, 47.99], [-2.51, 0.87, 47.91], [-8.55, 1.75, 47.44], [-1.14, 2.33, 47.24], [-6.57, 0.9, 47.26], [-2.78, 7.37, 46.35], [-3.51, 1.94, 46.36], [-5.51, 2.52, 46.16], [-2.14, 3.4, 45.69], [-8.6, 0.55, 45.62], [-5.44, 0.61, 44.87], [-3.25, 0.33, 44.54], [-1.7, 1.86, 44.37], [-1.11, 7.23, 44.1], [-9.39, 0.89, 43.72], [-3.69, 6.61, 43.28], [-2.93, 4.01, 43.19], [-6.06, 1.46, 42.94], [-3.89, 1.13, 42.63], [-2.49, 2.47, 41.83], [-0.72, 1.21, 41.79], [-3.85, 7.38, 41.34], [-1.89, 6.61, 41.23], [-1.07, 3.96, 41.17], [-3.62, 3.48, 40.23], [-2.81, 0.83, 40.17], [-0.85, 0.06, 40.07], [-8.69, 2.22, 39.62], [-2.21, 4.97, 39.56], [-5.51, 2.31, 38.77], [-3.34, 1.98, 38.47], [-1.76, 3.42, 38.21], [-1.01, 0.82, 38.12], [-9.4, 2.56, 37.69], [-3.63, 0.21, 37.3], [-7.71, 1.56, 37.03], [-1.44, 7.11, 36.89], [-4.0, 2.83, 36.55], [-0.81, 2.95, 35.83], [-2.59, 4.03, 35.71], [-3.94, 0.89, 35.22], [-5.92, 1.5, 34.99], [-1.92, 0.11, 35.14], [-2.83, 2.47, 34.17], [-8.28, 1.07, 34.23], [-0.85, 1.74, 34.06], [-2.25, 6.72, 33.59], [-4.1, 7.51, 33.54], [-0.94, 0.05, 32.69], [-3.4, 3.51, 32.4], [-7.16, 1.62, 31.8]], "largest_force_eV_per_A": 0.052}, "notes_on_the_results": {"warnings": ["CdAs₂'s bare levels, and so the dipole, are those of its partly filled plane, and may be far from a real surface's. So may the line-up, where the crystals hardly bond.", "In₄Sn₃O₁₂'s bare levels, and so the dipole, are those of its partly filled plane, and may be far from a real surface's. So may the line-up, where the crystals hardly bond.", "In r²SCAN's narrower gaps the two crystals' bands overlap, so charge that passes between them may make the offsets too small.", "The joined cell has rearranged, moving an atom of Cd in CdAs₂ by 1.3 Å, and another search could end elsewhere.", "The crystals have begun to react or mix, and the values include that. These atoms have lost at least half of their shortest bonds to their own crystal, and are bonded to the other: 1 Cd of CdAs₂ (from As to O)."]}, "run_times": ["structure search with the learned potential PET-MAD and D3 (224 atoms): 1,098 s on 16 vCPUs (Intel Xeon).", "r²SCAN+rVV10 potentials and edges of a bulk crystal in our DFT code, 2 runs (6 to 38 atoms): 7 to 14 s each on 16 vCPUs (AMD EPYC).", "HSE06 band edges of a bulk crystal in our DFT code (6 atoms): 24 s on 16 vCPUs (AMD EPYC).", "HSE06 band edges of a bulk crystal in our DFT code (38 atoms): 17 s on 60 vCPUs (AMD EPYC).", "r²SCAN+rVV10 relaxation of a slab in our DFT code, 7 runs (72 to 224 atoms): 124 to 1,579 s each on 16 vCPUs (Intel Xeon).", "r²SCAN+rVV10 single point of a slab in our DFT code, 7 runs (72 to 224 atoms): 93 to 1,085 s each on 16 vCPUs (Intel Xeon)."]}